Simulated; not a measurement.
{"formula": "RbVPS5", "space_group": "C2/m", "property": "a calculation that gave no result", "of": {"calculation": "a fit to the energies of spin orders", "settings": {"transition": "Curie"}}, "method": {"name": "a fit to the energies of spin orders, for the crystal as relaxed in r²SCAN+rVV10", "program": "The DFT code for the ground state"}, "notes": ["The remaining notes are on the crystal's structure and ground state.", "r²SCAN+rVV10 can choose the wrong magnetic order, or give one to a crystal that really has none."], "caution": "The crystal's structure or ground state is in some doubt; see the notes after the results.", "structure": {"cell": {"a": 17.978, "b": 6.886, "c": 15.413, "beta": 124.31}, "sites": [["Rb", "4i", 0.1617, 0, 0.3574], ["Rb", "4i", 0.1949, 0, 0.8539], ["V", "4g", 0, 0.2895, 0], ["V", "4h", 0, 0.2131, 0.5], ["P", "4i", 0.171, 0, 0.0938], ["P", "4i", 0.4234, 0, 0.5986], ["S", "4i", 0.0543, 0, 0.9414], ["S", "4i", 0.1121, 0, 0.591], ["S", "4i", 0.2879, 0, 0.111], ["S", "4i", 0.3233, 0, 0.6163], ["S", "4i", 0.3897, 0, 0.445], ["S", "4i", 0.4769, 0, 0.0918], ["S", "8j", -0.0056, 0.2601, 0.3425], ["S", "8j", 0.1486, 0.2397, 0.156]], "relaxed_in": "r²SCAN+rVV10", "starting_structure": "a guess, made by putting other elements into another crystal's structure, and relaxing or resizing it with learned potentials"}, "ground_state": {"method": "r²SCAN+rVV10", "program": "dft", "energy_above_hull_meV_per_atom": 0, "magnetic_order": "ferromagnetic", "kind_of_order_is_decided_in_this_method": false}, "notes_on_the_results": {"notes": ["The calculation in r²SCAN+rVV10 gave no ordering temperature. The couplings were to be fitted to the energies of collinear orders. 15 runs were made, in cells of up to 64 atoms, of which 8 are left out, for moments that changed their sizes or directions. The k-meshes have 12 to 30 points. That leaves too few to fix the couplings, so there are no values. Spins that turn over or change size with their order don't follow a Heisenberg model.", "The remaining notes are on the crystal's structure and ground state.", "The magnetic order is undecided, since the lowest states are too close to rank with confidence.", "Calculated moments can open a gap as narrow as this crystal's in one that is really a metal, as r²SCAN's do in TaSe₂, though a real gap may also be wider."]}, "run_times": {"this_calculation": ["r²SCAN+rVV10 single point, 19 runs (spin-polarised): from 17 s to 2.6 min (both of those: 64 atoms, 12 k-points) on 16 vCPUs, summing to 18 min."]}}